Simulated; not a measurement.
{"series": "Adsorption of CF2 on the H-ended close-packed faces of group IV", "what_changes": "the crystal", "about": "These values are gathered from the members' own records, and the series may have further members that aren't given here. A pair of members is compared in the methods that have both. The methods disagree on it if two put it in opposite orders, each by more than any stated margin, and it's otherwise too close to tell if one is within that margin. Signs are counted likewise. A percentage is null where the mean size is within the margin. Agreement between methods doesn't show that they're right.", "quantities": [{"quantity": "adsorption energy, in eV", "methods_and_checks": ["Plane-wave PAW DFT, with one adsorbate in a periodic slab's cell. A learned potential proposed the poses, r²SCAN+rVV10 relaxed the best, and the other functionals took its lowest structure, which they relaxed again on metals and left as it was elsewhere, so another form may be lower in them. Each value is for the lowest structure found in which the adsorbate stays whole, counted from the clean slab and the free adsorbate, and is negative for binding. A member that reacted in every start, or in effect in its lowest structure, is missing. Reactions weren't searched for and no barrier was calculated, so a member with no remark on a lower product may be only metastable too. Members can also differ in their cell, as each one's coverage shows, and unlike surfaces in their slab's thickness and in how fully they're ended."], "members": [{"member": "diamond(111), with one H on each top C atom", "note": "1.1 per nm²; no bond to the surface; its class is unchecked against measurements", "r²SCAN+rVV10": -0.17, "rev-vdW-DF2": -0.13, "RPBE-D3": -0.11, "HSE06-D3": -0.12, "ωB97M-V": -0.14}, {"member": "4H-SiC(000-1), with one H on each top C atom", "note": "1.0 per nm²; no bond to the surface; the search also met a lower product of a reaction, at -2.79 eV in r²SCAN+rVV10; its class is unchecked against measurements", "r²SCAN+rVV10": -0.16, "rev-vdW-DF2": -0.14, "RPBE-D3": -0.13, "HSE06-D3": -0.15, "ωB97M-V": -0.14}, {"member": "4H-SiC(0001), with one H on each top Si atom", "note": "1.0 per nm²; no bond to the surface; the search also met a lower product of a reaction, at -2.51 eV in r²SCAN+rVV10; its class is unchecked against measurements", "r²SCAN+rVV10": -0.12, "rev-vdW-DF2": -0.1, "RPBE-D3": -0.09, "HSE06-D3": -0.12, "ωB97M-V": -0.13}, {"member": "Si(111), with one H on each top Si atom", "note": "0.9 per nm²; no bond to the surface; the search also met a lower product of a reaction, at -2.75 eV in r²SCAN+rVV10; its class is unchecked against measurements", "r²SCAN+rVV10": -0.12, "rev-vdW-DF2": -0.11, "RPBE-D3": -0.07, "HSE06-D3": -0.12, "ωB97M-V": -0.12}, {"member": "Ge(111), with one H on each top Ge atom", "note": "0.8 per nm²; C bonded to the surface's H at 1.25 Å; the search also met a lower product of a reaction, at -2.71 eV in r²SCAN+rVV10; its class is unchecked against measurements", "r²SCAN+rVV10": -0.28, "rev-vdW-DF2": -0.31, "RPBE-D3": -0.25, "HSE06-D3": -0.08, "ωB97M-V": 0.44}], "agreement": {"margin": 0.05, "all methods": {"on_each_member's_sign": {"agree": 4, "disagree": 1}, "on_each_pair's_order": {"agree": 0, "disagree": 4, "too_close_to_tell": 6}}, "rev-vdW-DF2 against r²SCAN+rVV10": {"on_each_member's_sign": {"agree": 5, "disagree": 0}, "on_each_pair's_order": {"agree": 4, "disagree": 0, "too_close_to_tell": 6}, "mean_difference": 0.012, "mean_absolute_difference_as_percent_of_the_mean_size": 14.1, "mean_absolute_difference_in_changes_between_members_as_percent_of_their_mean_size": 40.5}, "RPBE-D3 against r²SCAN+rVV10": {"on_each_member's_sign": {"agree": 5, "disagree": 0}, "on_each_pair's_order": {"agree": 4, "disagree": 0, "too_close_to_tell": 6}, "mean_difference": 0.04, "mean_absolute_difference_as_percent_of_the_mean_size": 23.5, "mean_absolute_difference_in_changes_between_members_as_percent_of_their_mean_size": 21.6}, "HSE06-D3 against r²SCAN+rVV10": {"on_each_member's_sign": {"agree": 5, "disagree": 0}, "on_each_pair's_order": {"agree": 0, "disagree": 1, "too_close_to_tell": 9}, "mean_difference": 0.052, "mean_absolute_difference_as_percent_of_the_mean_size": 30.6, "mean_absolute_difference_in_changes_between_members_as_percent_of_their_mean_size": 121.6}, "ωB97M-V against r²SCAN+rVV10": {"on_each_member's_sign": {"agree": 4, "disagree": 1}, "on_each_pair's_order": {"agree": 0, "disagree": 4, "too_close_to_tell": 6}, "mean_difference": 0.152, "mean_absolute_difference_as_percent_of_the_mean_size": 91.8, "mean_absolute_difference_in_changes_between_members_as_percent_of_their_mean_size": 402.7}}}]}